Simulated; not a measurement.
{"material": "F-43m BN(110) on R-3 MgPdF₆(01-12)", "family": "junctions of semiconductors and insulators", "design": {"substrate": "MgPdF6", "film": "BN F-43m", "fit": 1}, "method": "One abrupt interface between two stoichiometric slabs in vacuum, at 0 K, with the film strained to the substrate. Indices are on the axes of each space group's standard setting. Each crystal was relaxed beforehand in r²SCAN+rVV10 in VASP. The learned potential PET-MAD ranked its faces and endings, and with D3 chose the arrangement, and but for magnetic metals and some other magnets set the film's thinning and inner displacements and each slab's far face, which DFT holds as they are. r²SCAN+rVV10 in our DFT code (PAW, 480 eV, dipole correction) relaxed up to 6 Å on each side of the interface, and the same atoms of each slab alone, for up to three pairs of endings. The values are those of the pair with the highest work of separation less the cost of its two cuts, which is the potential's less what the bare slabs gain in DFT. Band edges are those of the unstrained bulk crystals in HSE06, plus any spin–orbit shift from r²SCAN in VASP, lined up by the atoms' potentials in each slab's middle, and followed to the interface along any field there.", "check_against_measurements": {"summary": "The valence offsets were compared with published measurements on 103 pairs, whatever face was measured, and the conduction offsets on 40, many of them derived from measured gaps. They were 0.91 and 0.93 eV off (root mean square). Half of the valence offsets were within 0.38 eV, but 19 missed by over 1 eV, and the worst by 3.9 eV. Sorted afterwards, those with a face that is said to be made neutral by a partly filled plane, or with a warning of a field, did no better than predicting no change, and those with a gap of over 6 eV were about 1.2 eV off. The work and the dipole are unchecked. About a fifth of the library was added after this comparison: most of its magnets, ordered alloys and semimetals, every crystal of over 24 atoms, and those with Pr, Nd or a noble gas.", "properties": {"valence offset": {"bar": "missed, with a mean error in a change of 0.92 eV, against a bar of 0.35 and 1.76 for predicting no change", "least_change_taken_as_resolved": "0.95 eV"}, "conduction offset": {"bar": "missed, with a mean error in a change of 0.70 eV, against a bar of 0.35 and 1.42 for predicting no change", "least_change_taken_as_resolved": "0.95 eV"}}}, "known_limit": "Our DFT code often warns that a k-mesh, which is shifted off Γ, lacks the crystal's symmetry. For 107 bulk crystals with that warning, the HSE06 gaps were within 0.1 eV of VASP's. Its effect on the slabs is untested.", "warnings": ["Nothing tests how far the two crystals would react in time, or whether this interface could be grown. Other faces, endings or oxygen contents can give very different values."], "caution": "Some of these results are doubtful; see the notes after them.", "substrate": {"formula": "MgPdF6", "space_group": "R-3", "lattice_lengths_A": [4.859, 4.859, 13.521], "face": "(01-12)", "cells_in_the_ending": 1, "outer_planes_before_relaxing": "F, F₂ at 1.2 Å, MgPd at 1.8 Å, F₂ at 2.3 Å (the cut goes through a plane of F₂, and leaves it partly filled, with F)", "on_the_relaxed_bare_face": "each element's outermost atom lies at a depth of 0.0 Å for F, 1.7 Å for Pd and 1.9 Å for Mg", "hse06_gap_eV": 4.24, "r2scan_rvv10_gap_without_spin_orbit_coupling_eV": 2.47, "spin_orbit_coupling_included": true, "bare_ionisation_energy_eV": 11.01, "bare_electron_affinity_eV": 6.77}, "film": {"formula": "BN", "space_group": "F-43m", "lattice_lengths_A": [3.611, 3.611, 3.611], "face": "(110)", "cells_in_the_ending": 1, "outer_planes_before_relaxing": "BN, BN at 1.3 Å, BN at 2.6 Å", "on_the_relaxed_bare_face": "each element's outermost atom lies at a depth of 0.0 Å for N and 0.2 Å for B", "note": "The lattice lengths are the unstrained crystal's, and the bare levels the strained film's.", "hse06_gap_eV": 5.79, "r2scan_rvv10_gap_without_spin_orbit_coupling_eV": 4.96, "spin_orbit_coupling_included": false, "bare_ionisation_energy_eV": 7.84, "bare_electron_affinity_eV": 2.05}, "fit": "6 cells of BN(110) on 2 of MgPdF₆(01-12), with [1-10] along [2-1-10], in 51.6 Å² and 228 atoms; the film is strained by −2.0% and −4.8% in the plane and +0.4% along its normal", "values": {"valence_offset_eV": 2.71, "conduction_offset_eV": 4.27, "work_of_separation_J_per_m2": 0.84, "shortest_distance_across_A": 1.43, "interface_dipole_eV": -0.46, "alignment": "staggered (type II), with the lower conduction edge in MgPdF₆ and the higher valence edge in BN"}, "standard_errors": {}, "definitions": {"valence_offset_eV": "The film's valence edge less the substrate's.", "conduction_offset_eV": "The film's conduction edge less the substrate's.", "work_of_separation_J_per_m2": "The energy to part the interface into two relaxed slabs, with the film still strained.", "shortest_distance_across_A": "The shortest distance between an atom of the substrate and one of the film.", "interface_dipole_eV": "How far joining raises the film's levels against the substrate's, from where a common vacuum level puts them."}, "search": ["the learned potential PET-MAD, with D3's dispersion, relaxed 32 placings, and has a work of separation of 1.39 J/m² for this one", "MgPdF₆ ends, before relaxing and in one cell of its face, in F, F₂ at 1.2 Å, MgPd at 1.8 Å, F₂ at 2.3 Å (the cut goes through a plane of F₂, and leaves it partly filled, with F)", "BN ends, before relaxing and in one cell of its face, in BN, BN at 1.3 Å, BN at 2.6 Å"], "other_endings": [], "bonding": "shortest distance across 1.43 Å (B–F, the film's atom first); contacts within 1.17 times their covalent radii and 0.7 Å of both atoms' shortest: B–F 5.8 per nm² at 1.43–1.50 Å, N–Pd 1.9 per nm² at 2.11 Å", "structure": {"cell_A": [[4.859, 0.0, 0.0], [0.0, 10.617, 0.0], [0.0, 0.0, 50.4]], "symbols": "F F F Mg Pd F F F F F F Mg Pd F F F F F F Mg Pd F F F F F F Mg Pd F F F F F F Mg Pd F F F F F F Mg Pd F F F F F F Mg Pd F F F F F F Mg Pd F F F F F F Mg Pd F F F F F F Mg Pd F F F F F F Mg Pd F F F F F F Mg Pd F F F B N B N B N B N B N B N B N B N B N B N B N B N B N B N B N B N B N B N B N B N B N B N B N B N B N B N B N B N B N B N B N B N B N B N B N B N B N B N B N B N B N B N B N B N B N B N B N B N B N B N B N B N B N B N B N B N B N B N B N B N B N B N B N B N B N B N", "substrate_atoms": 96, "positions_from_the_learned_potential_A": [[4.17, 2.33, 7.44], [1.55, 3.16, 8.63], [0.88, 0.51, 8.63], [2.35, 4.76, 9.38], [0.01, 2.14, 9.16], [4.02, 3.79, 9.68], [3.32, 1.12, 9.67], [0.72, 1.93, 10.98], [1.63, 4.59, 11.15], [3.96, 0.05, 12.28], [3.24, 2.74, 12.31], [0.0, 1.72, 12.82], [2.42, 4.38, 12.88], [1.61, 0.71, 13.4], [0.87, 3.4, 13.42], [3.17, 4.15, 14.62], [4.12, 1.51, 14.69], [1.56, 2.26, 15.89], [0.82, 4.95, 15.91], [2.43, 3.95, 16.44], [0.0, 1.29, 16.44], [4.04, 2.94, 16.98], [3.3, 0.32, 16.99], [0.74, 1.07, 18.2], [1.69, 3.74, 18.26], [3.99, 4.49, 19.47], [3.25, 1.87, 19.48], [0.0, 0.86, 20.01], [2.43, 3.52, 20.01], [1.61, 5.16, 20.55], [0.87, 2.54, 20.56], [3.17, 3.29, 21.77], [4.12, 0.65, 21.83], [1.56, 1.4, 23.04], [0.82, 4.09, 23.05], [2.44, 3.09, 23.55], [4.86, 0.43, 23.57], [4.04, 2.07, 24.14], [3.3, 4.77, 24.18], [0.8, 0.15, 25.29], [1.71, 2.71, 25.42], [3.96, 3.7, 26.59], [3.52, 0.9, 26.63], [0.22, 10.34, 27.06], [2.55, 2.51, 27.11], [1.53, 4.03, 27.59], [1.14, 1.35, 27.73], [3.62, 2.28, 28.84], [4.17, 7.64, 7.44], [1.55, 8.47, 8.63], [0.88, 5.82, 8.63], [2.35, 10.07, 9.38], [0.01, 7.45, 9.16], [4.02, 9.1, 9.68], [3.32, 6.43, 9.67], [0.72, 7.24, 10.98], [1.63, 9.9, 11.15], [3.96, 5.36, 12.28], [3.24, 8.05, 12.31], [0.0, 7.03, 12.82], [2.42, 9.69, 12.88], [1.61, 6.02, 13.4], [0.87, 8.71, 13.42], [3.17, 9.46, 14.62], [4.12, 6.82, 14.69], [1.56, 7.57, 15.89], [0.82, 10.26, 15.91], [2.43, 9.25, 16.44], [0.0, 6.6, 16.44], [4.04, 8.25, 16.98], [3.3, 5.63, 16.99], [0.74, 6.38, 18.2], [1.69, 9.05, 18.26], [3.99, 9.8, 19.47], [3.25, 7.18, 19.48], [0.0, 6.17, 20.01], [2.43, 8.82, 20.01], [1.61, 10.47, 20.55], [0.87, 7.85, 20.56], [3.17, 8.6, 21.77], [4.12, 5.96, 21.83], [1.56, 6.71, 23.04], [0.82, 9.4, 23.05], [2.45, 8.41, 23.51], [4.85, 5.74, 23.59], [4.01, 7.38, 24.15], [3.34, 10.02, 24.21], [0.75, 5.57, 25.37], [1.6, 8.78, 26.48], [3.66, 9.46, 28.28], [3.71, 7.01, 26.81], [4.76, 5.41, 27.12], [2.38, 7.96, 28.13], [1.13, 9.5, 28.85], [1.26, 6.36, 28.13], [3.74, 5.69, 28.93], [3.67, 3.16, 42.71], [0.03, 3.84, 42.96], [0.03, 4.74, 41.68], [3.67, 5.62, 41.66], [3.67, 6.51, 40.34], [0.03, 3.86, 40.36], [0.03, 4.74, 39.08], [3.67, 5.63, 39.08], [3.67, 2.97, 37.8], [0.03, 3.86, 37.8], [0.03, 4.74, 36.52], [3.67, 5.63, 36.52], [3.67, 6.51, 35.24], [0.03, 3.86, 35.24], [0.03, 4.74, 33.96], [3.67, 5.63, 33.96], [3.68, 6.51, 32.67], [0.03, 3.87, 32.7], [0.02, 4.73, 31.36], [3.67, 5.62, 31.41], [3.73, 6.51, 30.09], [0.03, 3.84, 30.17], [3.67, 10.23, 42.71], [0.03, 0.3, 42.96], [0.03, 1.2, 41.68], [3.67, 2.08, 41.66], [3.67, 2.97, 40.34], [0.03, 0.32, 40.36], [0.03, 1.2, 39.08], [3.67, 2.09, 39.08], [3.67, 10.05, 37.8], [0.03, 0.32, 37.8], [0.03, 1.2, 36.52], [3.67, 2.09, 36.52], [3.67, 2.97, 35.24], [0.03, 0.32, 35.24], [0.03, 1.2, 33.96], [3.67, 2.09, 33.96], [3.67, 2.98, 32.67], [0.03, 0.33, 32.7], [0.01, 1.24, 31.37], [3.66, 2.11, 31.42], [3.66, 3.07, 30.09], [0.01, 0.37, 30.19], [3.67, 6.7, 42.71], [0.03, 7.38, 42.96], [0.03, 8.28, 41.68], [3.67, 9.16, 41.66], [3.67, 10.05, 40.34], [0.03, 7.4, 40.36], [0.03, 8.28, 39.08], [3.67, 9.17, 39.08], [3.67, 6.51, 37.8], [0.03, 7.4, 37.8], [0.03, 8.28, 36.52], [3.67, 9.17, 36.52], [3.67, 10.05, 35.24], [0.03, 7.4, 35.24], [0.03, 8.28, 33.96], [3.67, 9.17, 33.96], [3.67, 10.06, 32.68], [0.03, 7.41, 32.69], [0.03, 8.29, 31.34], [3.67, 9.18, 31.37], [3.66, 10.27, 30.27], [0.04, 7.38, 30.16], [1.24, 3.16, 42.71], [2.46, 3.84, 42.96], [2.46, 4.74, 41.68], [1.24, 5.62, 41.66], [1.24, 6.51, 40.34], [2.46, 3.86, 40.36], [2.46, 4.74, 39.08], [1.24, 5.63, 39.08], [1.24, 2.97, 37.8], [2.46, 3.86, 37.8], [2.46, 4.74, 36.52], [1.24, 5.63, 36.52], [1.24, 6.51, 35.24], [2.46, 3.86, 35.24], [2.46, 4.74, 33.96], [1.24, 5.63, 33.96], [1.24, 6.51, 32.68], [2.46, 3.87, 32.71], [2.47, 4.74, 31.36], [1.25, 5.63, 31.4], [1.23, 6.67, 30.31], [2.44, 3.85, 30.19], [1.24, 10.23, 42.71], [2.46, 0.3, 42.96], [2.46, 1.2, 41.68], [1.24, 2.08, 41.66], [1.24, 2.97, 40.34], [2.46, 0.32, 40.36], [2.46, 1.2, 39.08], [1.24, 2.09, 39.08], [1.24, 10.05, 37.8], [2.46, 0.32, 37.8], [2.46, 1.2, 36.52], [1.24, 2.09, 36.52], [1.24, 2.97, 35.24], [2.46, 0.32, 35.24], [2.46, 1.2, 33.96], [1.24, 2.09, 33.96], [1.24, 2.98, 32.7], [2.46, 0.33, 32.7], [2.45, 1.23, 31.36], [1.24, 2.1, 31.43], [1.23, 3.17, 30.36], [2.44, 0.35, 30.18], [1.24, 6.7, 42.71], [2.46, 7.38, 42.96], [2.46, 8.28, 41.68], [1.24, 9.16, 41.66], [1.24, 10.05, 40.34], [2.46, 7.4, 40.36], [2.46, 8.28, 39.08], [1.24, 9.17, 39.08], [1.24, 6.51, 37.8], [2.46, 7.4, 37.8], [2.46, 8.28, 36.52], [1.24, 9.17, 36.52], [1.24, 10.05, 35.24], [2.46, 7.4, 35.24], [2.46, 8.28, 33.96], [1.24, 9.17, 33.96], [1.24, 10.05, 32.66], [2.46, 7.41, 32.66], [2.47, 8.31, 31.34], [1.24, 9.17, 31.38], [1.22, 10.21, 30.11], [2.5, 7.35, 30.09]], "relaxed_positions_A": [[4.17, 2.33, 7.44], [1.55, 3.16, 8.63], [0.88, 0.51, 8.63], [2.35, 4.76, 9.38], [0.01, 2.14, 9.16], [4.02, 3.79, 9.68], [3.32, 1.12, 9.67], [0.72, 1.93, 10.98], [1.63, 4.59, 11.15], [3.96, 0.05, 12.28], [3.24, 2.74, 12.31], [0.0, 1.72, 12.82], [2.42, 4.38, 12.88], [1.61, 0.71, 13.4], [0.87, 3.4, 13.42], [3.17, 4.15, 14.62], [4.12, 1.51, 14.69], [1.56, 2.26, 15.89], [0.82, 4.95, 15.91], [2.43, 3.95, 16.44], [0.0, 1.29, 16.44], [4.04, 2.94, 16.98], [3.3, 0.32, 16.99], [0.74, 1.07, 18.2], [1.69, 3.74, 18.26], [3.99, 4.49, 19.47], [3.25, 1.87, 19.48], [0.0, 0.86, 20.01], [2.43, 3.52, 20.01], [1.61, 5.16, 20.55], [0.87, 2.54, 20.56], [3.17, 3.29, 21.77], [4.12, 0.65, 21.83], [1.56, 1.4, 23.04], [0.82, 4.09, 23.05], [2.43, 3.08, 23.62], [4.87, 0.43, 23.57], [4.06, 2.08, 24.09], [3.29, 4.79, 24.13], [0.82, 0.17, 25.26], [1.66, 2.72, 25.37], [3.81, 3.78, 26.56], [3.6, 0.94, 26.6], [0.25, 10.3, 27.08], [2.52, 2.48, 27.13], [1.37, 3.93, 27.67], [1.2, 1.23, 27.79], [3.7, 2.2, 28.9], [4.17, 7.64, 7.44], [1.55, 8.47, 8.63], [0.88, 5.82, 8.63], [2.35, 10.07, 9.38], [0.01, 7.45, 9.16], [4.02, 9.1, 9.68], [3.32, 6.43, 9.67], [0.72, 7.24, 10.98], [1.63, 9.9, 11.15], [3.96, 5.36, 12.28], [3.24, 8.05, 12.31], [0.0, 7.03, 12.82], [2.42, 9.69, 12.88], [1.61, 6.02, 13.4], [0.87, 8.71, 13.42], [3.17, 9.46, 14.62], [4.12, 6.82, 14.69], [1.56, 7.57, 15.89], [0.82, 10.26, 15.91], [2.43, 9.25, 16.44], [0.0, 6.6, 16.44], [4.04, 8.25, 16.98], [3.3, 5.63, 16.99], [0.74, 6.38, 18.2], [1.69, 9.05, 18.26], [3.99, 9.8, 19.47], [3.25, 7.18, 19.48], [0.0, 6.17, 20.01], [2.43, 8.82, 20.01], [1.61, 10.47, 20.55], [0.87, 7.85, 20.56], [3.17, 8.6, 21.77], [4.12, 5.96, 21.83], [1.56, 6.71, 23.04], [0.82, 9.4, 23.05], [2.43, 8.41, 23.56], [4.85, 5.74, 23.59], [4.02, 7.39, 24.13], [3.34, 10.04, 24.18], [0.74, 5.56, 25.34], [1.57, 8.78, 26.43], [3.7, 9.41, 28.19], [3.66, 6.91, 26.85], [4.79, 5.32, 27.17], [2.41, 7.94, 28.11], [1.18, 9.4, 28.89], [1.29, 6.38, 28.01], [3.82, 5.62, 28.97], [3.74, 3.11, 42.78], [0.1, 3.79, 43.02], [0.1, 4.7, 41.75], [3.74, 5.57, 41.73], [3.74, 6.46, 40.41], [0.1, 3.82, 40.43], [0.1, 4.69, 39.15], [3.74, 5.59, 39.15], [3.74, 2.92, 37.87], [0.1, 3.82, 37.87], [0.1, 4.69, 36.59], [3.74, 5.59, 36.59], [3.74, 6.46, 35.31], [0.1, 3.82, 35.31], [0.1, 4.69, 34.03], [3.74, 5.59, 34.03], [3.75, 6.46, 32.73], [0.1, 3.82, 32.76], [0.09, 4.69, 31.43], [3.74, 5.58, 31.45], [3.81, 6.45, 30.14], [0.1, 3.76, 30.22], [3.74, 10.19, 42.78], [0.1, 0.25, 43.02], [0.1, 1.16, 41.75], [3.74, 2.03, 41.73], [3.74, 2.92, 40.41], [0.1, 0.28, 40.43], [0.1, 1.15, 39.15], [3.74, 2.05, 39.15], [3.74, 10.0, 37.87], [0.1, 0.28, 37.87], [0.1, 1.15, 36.59], [3.74, 2.05, 36.59], [3.74, 2.92, 35.31], [0.1, 0.28, 35.31], [0.1, 1.15, 34.03], [3.74, 2.05, 34.03], [3.74, 2.93, 32.74], [0.1, 0.27, 32.75], [0.09, 1.18, 31.44], [3.74, 2.05, 31.46], [3.73, 3.0, 30.12], [0.08, 0.29, 30.24], [3.74, 6.65, 42.78], [0.1, 7.33, 43.02], [0.1, 8.23, 41.75], [3.74, 9.11, 41.73], [3.74, 10.0, 40.41], [0.1, 7.36, 40.43], [0.1, 8.23, 39.15], [3.74, 9.13, 39.15], [3.74, 6.46, 37.87], [0.1, 7.36, 37.87], [0.1, 8.23, 36.59], [3.74, 9.13, 36.59], [3.74, 10.0, 35.31], [0.1, 7.36, 35.31], [0.1, 8.23, 34.03], [3.74, 9.13, 34.03], [3.74, 10.01, 32.75], [0.1, 7.36, 32.75], [0.11, 8.23, 31.4], [3.75, 9.11, 31.42], [3.73, 10.21, 30.36], [0.12, 7.32, 30.19], [1.31, 3.11, 42.78], [2.53, 3.79, 43.02], [2.53, 4.7, 41.75], [1.31, 5.57, 41.73], [1.31, 6.46, 40.41], [2.53, 3.82, 40.43], [2.53, 4.69, 39.15], [1.31, 5.59, 39.15], [1.31, 2.92, 37.87], [2.53, 3.82, 37.87], [2.53, 4.69, 36.59], [1.31, 5.59, 36.59], [1.31, 6.46, 35.31], [2.53, 3.82, 35.31], [2.53, 4.69, 34.03], [1.31, 5.59, 34.03], [1.31, 6.47, 32.75], [2.52, 3.82, 32.76], [2.54, 4.69, 31.44], [1.32, 5.58, 31.45], [1.3, 6.6, 30.37], [2.51, 3.78, 30.23], [1.31, 10.19, 42.78], [2.53, 0.25, 43.02], [2.53, 1.16, 41.75], [1.31, 2.03, 41.73], [1.31, 2.92, 40.41], [2.53, 0.28, 40.43], [2.53, 1.15, 39.15], [1.31, 2.05, 39.15], [1.31, 10.0, 37.87], [2.53, 0.28, 37.87], [2.53, 1.15, 36.59], [1.31, 2.05, 36.59], [1.31, 2.92, 35.31], [2.53, 0.28, 35.31], [2.53, 1.15, 34.03], [1.31, 2.05, 34.03], [1.31, 2.93, 32.77], [2.53, 0.27, 32.76], [2.53, 1.16, 31.43], [1.31, 2.04, 31.48], [1.31, 3.09, 30.42], [2.52, 0.27, 30.23], [1.31, 6.65, 42.78], [2.53, 7.33, 43.02], [2.53, 8.23, 41.75], [1.31, 9.11, 41.73], [1.31, 10.0, 40.41], [2.53, 7.36, 40.43], [2.53, 8.23, 39.15], [1.31, 9.13, 39.15], [1.31, 6.46, 37.87], [2.53, 7.36, 37.87], [2.53, 8.23, 36.59], [1.31, 9.13, 36.59], [1.31, 10.0, 35.31], [2.53, 7.36, 35.31], [2.53, 8.23, 34.03], [1.31, 9.13, 34.03], [1.31, 10.0, 32.73], [2.53, 7.36, 32.72], [2.53, 8.25, 31.41], [1.32, 9.11, 31.43], [1.29, 10.12, 30.2], [2.56, 7.28, 30.11]], "largest_force_eV_per_A": 0.203}, "notes_on_the_results": {"warnings": ["MgPdF₆'s bare levels, and so the dipole, are those of its partly filled plane, and may be far from a real surface's. So may the line-up, where the crystals hardly bond.", "The joined cell has next to no gap in r²SCAN, so the offsets depend on how the states there are filled.", "The joined cell has rearranged, moving an atom of F in MgPdF₆ by 2.2 Å, and another search could end elsewhere.", "The crystals have begun to react or mix, and the values include that. These atoms have lost at least half of their shortest bonds to their own crystal, and are bonded to the other: 1 F of MgPdF₆ (from Pd to B)."]}, "run_times": ["structure search with the learned potential PET-MAD and D3 (228 atoms): 648 s on 16 vCPUs (Intel Xeon).", "r²SCAN+rVV10 potentials and edges of a bulk crystal in our DFT code, 2 runs (2 to 8 atoms): 5 to 14 s each on 16 vCPUs (AMD EPYC, Intel Xeon).", "HSE06 band edges of a bulk crystal in our DFT code, 2 runs (2 to 8 atoms): 6 to 21 s each on 16 vCPUs (AMD EPYC, Intel Xeon).", "r²SCAN+rVV10 relaxation of a slab in our DFT code, 3 runs (96 to 228 atoms): 64 to 1,258 s each on 16 vCPUs (AMD EPYC).", "r²SCAN+rVV10 single point of a slab in our DFT code, 3 runs (96 to 228 atoms): 42 to 341 s each on 16 vCPUs (AMD EPYC)."]}